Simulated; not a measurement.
{"series": "Diffusion of Sb along the Σ11 (113)[1-10] symmetric tilt boundary of metals", "what_changes": "the host", "about": "These values are gathered from the members' own records, and the series may have further members that aren't given here. A pair of members is compared in the methods that have both. The methods disagree on it if two put it in opposite orders, each by more than any stated margin, and it's otherwise too close to tell if one is within that margin. Signs are counted likewise. A percentage is null where the mean size is within the margin. Agreement between methods doesn't show that they're right.", "quantities": [{"quantity": "activation energy in the easiest direction, in eV", "methods_and_checks": ["r²SCAN forms and saddles in the DFT code, from a learned potential's search, with the other methods as single points on those structures, scaled to their own lattices. They're at 0 K, with one defect in a small periodic cell. Each activation energy counts from the lowest state in its own cell, so a boundary that binds the mover can have a higher one than the crystal and still carry more. H, B, C, N and O were made to travel only as interstitials. This sort missed its lab check, of activation energies in metals. Differences between guests in one metal were off by 0.41 eV, or 148% of their measured size. Differences between metals' self-diffusion were off by 0.50 eV, or 54% of their measured size. Most guests' measurements are of the triple product, which includes segregation, and were compared with the route's top over the guest in the perfect crystal. The median of three of our higher-energy boundaries stood for a polycrystal. Each was taken in its easiest direction, though a real polycrystal needs the harder ones too."], "members": [{"member": "Cu (fcc)", "r²SCAN": 1.3, "PBEsol": 1.39, "RPBE": 1.1}, {"member": "Rh (fcc)", "r²SCAN": 2.21, "PBEsol": 2.46, "RPBE": 2.04}, {"member": "Ir (fcc)", "r²SCAN": 2.48, "PBEsol": 2.71, "RPBE": 2.3}], "agreement": {"margin": 0.05, "all methods": {"on_each_member's_sign": {"agree": 3, "disagree": 0}, "on_each_pair's_order": {"agree": 3, "disagree": 0}}, "PBEsol against r²SCAN": {"on_each_member's_sign": {"agree": 3, "disagree": 0}, "on_each_pair's_order": {"agree": 3, "disagree": 0}, "mean_difference": 0.19, "mean_absolute_difference_as_percent_of_the_mean_size": 9.5, "mean_absolute_difference_in_changes_between_members_as_percent_of_their_mean_size": 13.6}, "RPBE against r²SCAN": {"on_each_member's_sign": {"agree": 3, "disagree": 0}, "on_each_pair's_order": {"agree": 3, "disagree": 0}, "mean_difference": -0.183, "mean_absolute_difference_as_percent_of_the_mean_size": 9.2, "mean_absolute_difference_in_changes_between_members_as_percent_of_their_mean_size": 2.5}}}, {"quantity": "segregation energy of the lowest state, in eV (negative where it's bound)", "methods_and_checks": ["r²SCAN forms and saddles in the DFT code, from a learned potential's search, with the other methods as single points on those structures, scaled to their own lattices. They're at 0 K, with one defect in a small periodic cell. Each activation energy counts from the lowest state in its own cell, so a boundary that binds the mover can have a higher one than the crystal and still carry more. H, B, C, N and O were made to travel only as interstitials. This sort missed its lab check, of activation energies in metals. Differences between guests in one metal were off by 0.41 eV, or 148% of their measured size. Differences between metals' self-diffusion were off by 0.50 eV, or 54% of their measured size. Most guests' measurements are of the triple product, which includes segregation, and were compared with the route's top over the guest in the perfect crystal. The median of three of our higher-energy boundaries stood for a polycrystal. Each was taken in its easiest direction, though a real polycrystal needs the harder ones too."], "members": [{"member": "Cu (fcc)", "r²SCAN": -0.44, "PBEsol": -0.44, "RPBE": -0.34}, {"member": "Rh (fcc)", "r²SCAN": -0.31, "PBEsol": -0.35, "RPBE": -0.3}, {"member": "Ir (fcc)", "r²SCAN": -0.63, "PBEsol": -0.65, "RPBE": -0.6}], "agreement": {"margin": 0.05, "all methods": {"on_each_member's_sign": {"agree": 3, "disagree": 0}, "on_each_pair's_order": {"agree": 2, "disagree": 0, "too_close_to_tell": 1}}, "PBEsol against r²SCAN": {"on_each_member's_sign": {"agree": 3, "disagree": 0}, "on_each_pair's_order": {"agree": 3, "disagree": 0}, "mean_difference": -0.02, "mean_absolute_difference_as_percent_of_the_mean_size": 4.3, "mean_absolute_difference_in_changes_between_members_as_percent_of_their_mean_size": 12.5}, "RPBE against r²SCAN": {"on_each_member's_sign": {"agree": 3, "disagree": 0}, "on_each_pair's_order": {"agree": 2, "disagree": 0, "too_close_to_tell": 1}, "mean_difference": 0.0467, "mean_absolute_difference_as_percent_of_the_mean_size": 10.1, "mean_absolute_difference_in_changes_between_members_as_percent_of_their_mean_size": 28.1}}}, {"quantity": "activation energy in the easiest direction less the perfect crystal's, in eV", "methods_and_checks": ["r²SCAN forms and saddles in the DFT code, from a learned potential's search, with the other methods as single points on those structures, scaled to their own lattices. They're at 0 K, with one defect in a small periodic cell. Each activation energy counts from the lowest state in its own cell, so a boundary that binds the mover can have a higher one than the crystal and still carry more. H, B, C, N and O were made to travel only as interstitials. This sort missed its lab check, of activation energies in metals. Differences between guests in one metal were off by 0.41 eV, or 148% of their measured size. Differences between metals' self-diffusion were off by 0.50 eV, or 54% of their measured size. Most guests' measurements are of the triple product, which includes segregation, and were compared with the route's top over the guest in the perfect crystal. The median of three of our higher-energy boundaries stood for a polycrystal. Each was taken in its easiest direction, though a real polycrystal needs the harder ones too."], "members": [{"member": "Cu (fcc)", "r²SCAN": -0.32, "PBEsol": -0.35, "RPBE": -0.31}, {"member": "Rh (fcc)", "r²SCAN": -1.15, "PBEsol": -1.24, "RPBE": -1.07}, {"member": "Ir (fcc)", "r²SCAN": -1.27, "PBEsol": -1.38, "RPBE": -1.2}], "agreement": {"margin": 0.05, "all methods": {"on_each_member's_sign": {"agree": 3, "disagree": 0}, "on_each_pair's_order": {"agree": 3, "disagree": 0}}, "PBEsol against r²SCAN": {"on_each_member's_sign": {"agree": 3, "disagree": 0}, "on_each_pair's_order": {"agree": 3, "disagree": 0}, "mean_difference": -0.0767, "mean_absolute_difference_as_percent_of_the_mean_size": 8.4, "mean_absolute_difference_in_changes_between_members_as_percent_of_their_mean_size": 8.4}, "RPBE against r²SCAN": {"on_each_member's_sign": {"agree": 3, "disagree": 0}, "on_each_pair's_order": {"agree": 3, "disagree": 0}, "mean_difference": 0.0533, "mean_absolute_difference_as_percent_of_the_mean_size": 5.8, "mean_absolute_difference_in_changes_between_members_as_percent_of_their_mean_size": 7.4}}}, {"quantity": "activation energy of that mover's dilute flux in the easiest direction less the perfect crystal's, in eV (with the segregation energy counted)", "methods_and_checks": ["r²SCAN forms and saddles in the DFT code, from a learned potential's search, with the other methods as single points on those structures, scaled to their own lattices. They're at 0 K, with one defect in a small periodic cell. Each activation energy counts from the lowest state in its own cell, so a boundary that binds the mover can have a higher one than the crystal and still carry more. H, B, C, N and O were made to travel only as interstitials. This sort missed its lab check, of activation energies in metals. Differences between guests in one metal were off by 0.41 eV, or 148% of their measured size. Differences between metals' self-diffusion were off by 0.50 eV, or 54% of their measured size. Most guests' measurements are of the triple product, which includes segregation, and were compared with the route's top over the guest in the perfect crystal. The median of three of our higher-energy boundaries stood for a polycrystal. Each was taken in its easiest direction, though a real polycrystal needs the harder ones too."], "members": [{"member": "Cu (fcc)", "r²SCAN": -0.76, "PBEsol": -0.78, "RPBE": -0.65}, {"member": "Rh (fcc)", "r²SCAN": -1.46, "PBEsol": -1.59, "RPBE": -1.37}, {"member": "Ir (fcc)", "r²SCAN": -1.9, "PBEsol": -2.03, "RPBE": -1.81}], "agreement": {"margin": 0.05, "all methods": {"on_each_member's_sign": {"agree": 3, "disagree": 0}, "on_each_pair's_order": {"agree": 3, "disagree": 0}}, "PBEsol against r²SCAN": {"on_each_member's_sign": {"agree": 3, "disagree": 0}, "on_each_pair's_order": {"agree": 3, "disagree": 0}, "mean_difference": -0.0933, "mean_absolute_difference_as_percent_of_the_mean_size": 6.8, "mean_absolute_difference_in_changes_between_members_as_percent_of_their_mean_size": 9.6}, "RPBE against r²SCAN": {"on_each_member's_sign": {"agree": 3, "disagree": 0}, "on_each_pair's_order": {"agree": 3, "disagree": 0}, "mean_difference": 0.0967, "mean_absolute_difference_as_percent_of_the_mean_size": 7.0, "mean_absolute_difference_in_changes_between_members_as_percent_of_their_mean_size": 1.8}}}]}